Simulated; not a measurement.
{"formula": "Ga2Mo3O12", "space_group": "Pbcn", "property": "elastic stiffness", "method": {"name": "r²SCAN, from the stresses under small strains with the atoms relaxed, at 0 K", "program": "dft", "known_error": "In our tests of r²SCAN on semiconductors and insulators without moments, the bulk modulus was typically 6% from the measured one (167 crystals), and the shear modulus 4%, mostly too high (57)."}, "notes": ["The remaining notes are on the crystal's structure and ground state.", "In a wide-gap oxide of Ti, V, Nb, Ta, Mo or W, the gap in r²SCAN is typically 0 to 15% below the measured edge of absorption, by our tests."], "caution": "Some of these results are doubtful; see the notes after them.", "structure": {"cell": {"a": 12.714, "b": 9.2, "c": 9.273}, "sites": [["Ga", "8d", 0.1199, 0.2505, 0.0369], ["Mo", "4c", 0, 0.5231, 0.25], ["Mo", "8d", 0.1457, 0.0992, 0.3781], ["O", "8d", 0.0227, 0.1757, 0.4188], ["O", "8d", 0.0585, 0.3688, 0.884], ["O", "8d", 0.0976, 0.411, 0.1732], ["O", "8d", 0.1403, 0.0907, 0.903], ["O", "8d", 0.1755, 0.133, 0.1953], ["O", "8d", 0.2415, 0.1758, 0.4921]], "relaxed_in": "r²SCAN", "starting_structure": "a guess, made by putting other elements into another crystal's structure, and relaxing or resizing it with learned potentials"}, "values": {"bulk_modulus_GPa": null, "shear_modulus_GPa": null, "young_modulus_GPa": null, "poisson_ratio": null, "elastically_stable": null, "elastic_constants_GPa": null, "density_g_per_cm3": 3.79}, "ground_state": {"method": "r²SCAN", "program": "dft", "energy_above_hull_meV_per_atom": 0, "magnetic_order": "none"}, "notes_on_the_results": {"notes": ["A strain of about 1% moves atoms by up to 0.40 Å, too far for the stresses to be taken as linear in it, so there are no reliable elastic constants. The crystal is very soft along that motion, or unstable. Atoms of the site O3, counting that element's sites in the structure's order, move furthest, one of them roughly along [10−1], under the strain ε₃ = −1%, ε₆ = +1.5% (x along a and y in the plane of a and b).", "A linear fit to the stresses all the same gives, in GPa, C₁₁ = 69.9, C₁₂ = 12.7, C₁₃ = 5.2, C₂₂ = 121, C₂₃ = 25.4, C₃₃ = 95.1, C₄₄ = 42.7, C₅₅ = 29.0, C₆₆ = 15.8 (atoms relaxed under strains of about 1%, x along a and y in the plane of a and b). Hill's mean of those gives a bulk modulus of 39.7 GPa and a shear modulus of 31.3 GPa. These numbers may be far off, and don't count as results."]}, "run_times": {"this_property": ["r²SCAN relaxation in a fixed cell for the elastic constants, 6 runs (68 atoms, 24 k-points): from 59 s to 1.9 min (both of those: 6 steps) on 16 vCPUs, summing to 9.2 min."]}}